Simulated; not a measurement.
{"subject": "Diffusion of Sb along the (11-21)[1-100] symmetric tilt boundary of Ru (hcp)", "series": ["Solutes and the host's own atoms diffusing along the (11-21)[1-100] symmetric tilt boundary of Ru (hcp), in which the moving element changes", "Diffusion of Sb along grain boundaries of Ru (hcp), in which the boundary changes", "Diffusion of Sb along the (11-21)[1-100] symmetric tilt boundary of metals, in which the host changes"], "method": "Plane-wave PAW r²SCAN, at a cutoff of 450 eV, with no spin–orbit coupling, zero-point energy, tunnelling or entropy. The periodic cell has 160 sites and one defect, 9.4 Å from its images. Its size is fixed, as are the atoms at its second boundary, 12.9 Å away. The perfect crystal's cell has 96 sites, and meshes that are about as dense. A learned potential proposed the defect's forms and the hops between them, some of several atoms at once, within about 4.5 Å of the boundary. An optimiser of ours then relaxed on r²SCAN's forces the forms that might be lowest, and the forms and saddles of the lowest routes, aiming at 0.03 eV/Å, on 5 k-points and with a Gaussian smearing of 0.25 eV. Those runs had no spin. Hops in which atoms pass from site to site in a ring round the cell were left out. Each relaxed hop was traced from end to end, in steps that move no atom by more than about 1 Å, so a short one may have no points but its ends and its top. No frequencies were calculated. Each energy is a single point on 29 k-points, with a search for lower electronic states, extrapolated from a smearing of 0.15 eV. There the program solves a few k-points and interpolates to the rest, and the search's trials take a coarser mesh. The other methods are such single points on r²SCAN's deciding structures, on 29 k-points, scaled to their own volume of Ru: PBEsol (360 eV, lengths × 0.9954) and RPBE (360 eV, lengths × 1.0116). Lengths, charges and moments are r²SCAN's. A route is a chain of hops that carries Sb on without end, at least partly along the named direction, and its migration barrier is its highest point over that defect's lowest form. A guest and its vacancy or extra atom travel together, within about half the cell's width, so routes on which they part are left out. Each activation energy counts from the lowest state in its own cell, so where the boundary binds the mover it can have a higher one than the crystal and still carry more. An activation energy adds the cost of forming that defect from the lowest state of Sb in the same cell, with the host's atoms taken from or given to the perfect crystal.", "known_errors": "In random cases without a gap, a second search, twice as hard and on another potential, changed the easiest direction's value by 0.03 eV on average (2% of the mean value), and by over 0.1 eV in 4 of 32, and the other direction's by 0.02 eV on average (1% of the mean value), and by over 0.1 eV in 3 of 32. In tests, mostly of metals' grain boundaries, a new search in a cell of about twice the area changed the easiest direction's value by 0.15 eV on average (8% of the mean value), and by over 0.1 eV in 7 of 12, and the other direction's by 0.13 eV on average (6% of the mean value), and by over 0.1 eV in 3 of 11. One ordered boundary or interface at 0 K isn't a real one, which is more disordered and has many routes.", "lab_check": "This sort missed its lab check, of activation energies in metals. Differences between guests in one metal were off by 0.41 eV, or 148% of their measured size. Differences between metals' self-diffusion were off by 0.50 eV, or 54% of their measured size. Most guests' measurements are of the triple product, which includes segregation, and were compared with the route's top over the guest in the perfect crystal. The median of three of our higher-energy boundaries stood for a polycrystal. Each was taken in its easiest direction, though a real polycrystal needs the harder ones too.", "clean_boundary": {"method": "r²SCAN", "crystal": "hcp", "disorientation_deg": 35.21, "energy_J_m2": 0.995, "excess_volume_A": 0.05, "work_of_separation_J_m2": 6.13, "roomiest_hole_radius_A": 1.89, "roomiest_hole_radius_in_the_bulk_A": 1.89, "repeat_in_coincidence_cells": 1, "found_by": "A search of 2,897 trials on interatomic potentials, ranked by the learned PET-MAD, varied the grains' slide, the boundary's number of atoms and its repeat, at the crystal's composition. r²SCAN relaxed the lowest candidates, and this is the lowest of those that ended soundly, or the simplest that ties with it."}, "in_the_perfect_crystal": [{"defect": "Sb on a site", "searched": {"PET-MAD": {"starts": 5, "forms": 1}, "r²SCAN": {"forms": 1}}, "forms": [{"form": "A", "Sb": {"neighbours_A": {"Ru": [2.71, 2.71, 2.71, 2.71, 2.71, 2.71, 2.76, 2.76, 2.76, 2.76, 2.77, 2.77]}, "next_atom_beyond_those_A": 3.78, "Voronoi_volume_A3": 14.5, "from_the_nearest_Ru_site_A": 0.0, "Bader_charge_e": 0.44}, "over_the_lowest_form_eV": {"r²SCAN": 0.0}}], "lowest_form_over_the_lowest_state_of_Sb_here_eV": {"r²SCAN": 0.0, "PBEsol": 0.0, "RPBE": 0.0}}, {"defect": "Sb in place of Ru, with one Ru vacancy", "searched": {"PET-MAD": {"starts": 40, "forms": 9, "paths": 30}, "r²SCAN": {"forms": 3, "paths": 3, "further_tops_looked_at": 2}}, "forms": [{"form": "A", "Sb": {"neighbours_A": {"Ru": [2.65, 2.65, 2.68, 2.69, 2.76, 2.76, 2.77, 2.81, 2.81, 2.83, 2.84]}, "next_atom_beyond_those_A": 3.68, "Voronoi_volume_A3": 16.0, "from_the_nearest_Ru_site_A": 0.16, "Bader_charge_e": 0.4}, "emptiest_Ru_site_before_it_was_emptied": {"neighbours_A": {"Ru": [2.64, 2.64, 2.64, 2.64, 2.64, 2.64, 2.7, 2.7, 2.7, 2.7, 2.7, 2.7]}, "next_atom_beyond_those_A": 3.78, "Voronoi_volume_A3": 13.5}, "nearest_atom_to_that_site_now_A": 2.48, "Sb_to_that_A": 2.48, "over_the_lowest_form_eV": {"r²SCAN": 0.0}}, {"form": "B", "Sb": {"neighbours_A": {"Ru": [2.67, 2.67, 2.7, 2.71, 2.71, 2.73, 2.76, 2.76, 2.81, 2.83, 2.9]}, "next_atom_beyond_those_A": 3.68, "Voronoi_volume_A3": 15.9, "from_the_nearest_Ru_site_A": 0.13, "Bader_charge_e": 0.38}, "emptiest_Ru_site_before_it_was_emptied": {"neighbours_A": {"Ru": [2.64, 2.64, 2.64, 2.64, 2.64, 2.64, 2.7, 2.7, 2.7, 2.7, 2.7, 2.7]}, "next_atom_beyond_those_A": 3.78, "Voronoi_volume_A3": 13.5}, "nearest_atom_to_that_site_now_A": 2.57, "Sb_to_that_A": 2.57, "over_the_lowest_form_eV": {"r²SCAN": 0.11}}, {"form": "C", "Sb": {"neighbours_A": {"Ru": [2.71, 2.71, 2.71, 2.71, 2.71, 2.71, 2.76, 2.76, 2.76, 2.76, 2.78, 2.78]}, "next_atom_beyond_those_A": 3.78, "Voronoi_volume_A3": 14.5, "from_the_nearest_Ru_site_A": 0.0, "Bader_charge_e": 0.44}, "emptiest_Ru_site_before_it_was_emptied": {"neighbours_A": {"Ru": [2.64, 2.64, 2.64, 2.64, 2.64, 2.64, 2.7, 2.7, 2.7, 2.7, 2.7, 2.7]}, "next_atom_beyond_those_A": 3.78, "Voronoi_volume_A3": 13.5}, "nearest_atom_to_that_site_now_A": 2.61, "Sb_to_that_A": 4.68, "over_the_lowest_form_eV": {"r²SCAN": 0.66}}], "lowest_form_over_the_lowest_state_of_Sb_here_eV": {"r²SCAN": 2.16, "PBEsol": 2.36, "RPBE": 2.03}, "main_hops": [{"hop": 1, "between_forms": ["B", "B"], "atoms_that_move_A": [["Sb", 2.44]], "Sb_at_the_top": {"neighbours_A": {"Ru": [2.44, 2.5, 2.5, 2.59, 2.9, 2.9, 2.9, 2.91]}, "next_atom_beyond_those_A": 3.49, "Voronoi_volume_A3": 17.7, "Bader_charge_e": 0.51}, "top_over_its_two_ends_eV": {"r²SCAN": [0.94, 0.94]}, "top_over_the_lowest_form_eV": {"r²SCAN": 1.05}}, {"hop": 2, "between_forms": ["B", "B"], "atoms_that_move_A": [["Ru", 2.79]], "Ru_at_the_top": {"neighbours_A": {"Ru": [2.37, 2.49, 2.49, 2.79, 2.79, 2.8, 2.8], "Sb": [2.62]}, "next_atom_beyond_those_A": 3.44, "Voronoi_volume_A3": 17.0, "Bader_charge_e": 0.0}, "top_over_its_two_ends_eV": {"r²SCAN": [2.44, 2.44]}, "top_over_the_lowest_form_eV": {"r²SCAN": 2.55}}, {"hop": 3, "between_forms": ["B", "C"], "atoms_that_move_A": [["Ru", 2.61]], "Ru_at_the_top": {"neighbours_A": {"Ru": [2.38, 2.44, 2.44, 2.56, 2.78, 2.78, 2.85, 2.85]}, "next_atom_beyond_those_A": 3.39, "Voronoi_volume_A3": 16.8, "Bader_charge_e": 0.08}, "top_over_its_two_ends_eV": {"r²SCAN": [2.47, 1.92]}, "top_over_the_lowest_form_eV": {"r²SCAN": 2.58}}], "lowest_route_in_any_direction": {"hops_in_a_repeat": 5, "repeat_A": 2.7, "highest_hop": 3, "migration_barrier_eV": {"r²SCAN": 2.58, "PBEsol": 2.65, "RPBE": 2.37}}}, {"defect": "Sb as an interstitial, or on a site beside an interstitial Ru atom", "not_calculated": "The learned potential put this defect's forms, and any routes that it found, over 1 eV above another's."}], "at_the_boundary": [{"defect": "Sb on a site", "searched": {"PET-MAD": {"starts": 23, "forms": 7}, "r²SCAN": {"forms": 4}}, "forms": [{"form": "A", "Sb": {"height_A": 0.69, "neighbours_A": {"Ru": [2.58, 2.62, 2.63, 2.68, 2.72, 2.73, 2.75, 2.76, 2.78, 2.86, 3.01, 3.12]}, "next_atom_beyond_those_A": 3.38, "Voronoi_volume_A3": 14.7, "from_the_nearest_Ru_site_A": 0.07, "Bader_charge_e": 0.43}, "over_the_lowest_form_eV": {"r²SCAN": 0.0}}, {"form": "B", "Sb": {"height_A": 1.33, "neighbours_A": {"Ru": [2.6, 2.61, 2.62, 2.71, 2.71, 2.73, 2.75, 2.76, 2.8, 2.83, 3.0, 3.2, 3.33]}, "next_atom_beyond_those_A": 3.74, "Voronoi_volume_A3": 14.7, "from_the_nearest_Ru_site_A": 0.04, "Bader_charge_e": 0.43}, "over_the_lowest_form_eV": {"r²SCAN": 0.02}}, {"form": "C", "Sb": {"height_A": 0.0, "neighbours_A": {"Ru": [2.6, 2.6, 2.66, 2.66, 2.69, 2.69, 2.78, 2.78, 2.83, 2.83, 2.97, 2.97]}, "next_atom_beyond_those_A": 3.64, "Voronoi_volume_A3": 14.6, "from_the_nearest_Ru_site_A": 0.01, "Bader_charge_e": 0.41}, "over_the_lowest_form_eV": {"r²SCAN": 0.07}}], "lowest_form_over_the_lowest_state_of_Sb_here_eV": {"r²SCAN": 0.0, "PBEsol": 0.0, "RPBE": 0.0}}, {"defect": "Sb in place of Ru, with one Ru vacancy", "searched": {"PET-MAD": {"starts": 267, "forms": 240, "paths": 782}, "r²SCAN": {"forms": 24, "paths": 20, "further_tops_looked_at": 26}}, "forms": [{"form": "A", "Sb": {"height_A": 0.69, "neighbours_A": {"Ru": [2.57, 2.64, 2.65, 2.7, 2.76, 2.77, 2.79, 2.85, 2.87, 3.11, 3.13]}, "next_atom_beyond_those_A": 3.54, "Voronoi_volume_A3": 16.9, "from_the_nearest_Ru_site_A": 0.44, "Bader_charge_e": 0.39}, "emptiest_Ru_site_before_it_was_emptied": {"height_A": 1.34, "neighbours_A": {"Ru": [2.57, 2.58, 2.58, 2.63, 2.67, 2.67, 2.68, 2.69, 2.69, 2.7, 2.85, 3.11]}, "next_atom_beyond_those_A": 3.41, "Voronoi_volume_A3": 13.7}, "nearest_atom_to_that_site_now_A": 2.16, "Sb_to_that_A": 2.16, "over_the_lowest_form_eV": {"r²SCAN": 0.0}}, {"form": "B", "Sb": {"height_A": 0.59, "neighbours_A": {"Ru": [2.6, 2.63, 2.63, 2.66, 2.73, 2.77, 2.77, 2.95, 2.97, 3.03, 3.2]}, "next_atom_beyond_those_A": 3.27, "Voronoi_volume_A3": 16.7, "from_the_nearest_Ru_site_A": 0.42, "Bader_charge_e": 0.41}, "emptiest_Ru_site_before_it_was_emptied": {"height_A": 0.0, "neighbours_A": {"Ru": [2.58, 2.58, 2.61, 2.61, 2.65, 2.65, 2.71, 2.71, 2.78, 2.78, 2.85, 2.85]}, "next_atom_beyond_those_A": 3.63, "Voronoi_volume_A3": 13.7}, "nearest_atom_to_that_site_now_A": 2.19, "Sb_to_that_A": 2.19, "over_the_lowest_form_eV": {"r²SCAN": 0.15}}, {"form": "C", "Sb": {"height_A": 0.75, "neighbours_A": {"Ru": [2.55, 2.63, 2.65, 2.65, 2.68, 2.7, 2.72, 2.73, 2.78]}, "next_atom_beyond_those_A": 3.1, "Voronoi_volume_A3": 15.3, "from_the_nearest_Ru_site_A": 0.03, "Bader_charge_e": 0.4}, "emptiest_Ru_site_before_it_was_emptied": {"height_A": 1.94, "neighbours_A": {"Ru": [2.58, 2.62, 2.65, 2.65, 2.66, 2.67, 2.68, 2.7, 2.72, 2.72, 2.74, 2.78]}, "next_atom_beyond_those_A": 3.63, "Voronoi_volume_A3": 13.6}, "nearest_atom_to_that_site_now_A": 2.52, "Sb_to_that_A": 2.7, "over_the_lowest_form_eV": {"r²SCAN": 0.53}}, {"form": "D", "Sb": {"height_A": 1.96, "neighbours_A": {"Ru": [2.65, 2.66, 2.67, 2.68, 2.7, 2.73, 2.75, 2.76, 2.78, 2.86, 2.89]}, "next_atom_beyond_those_A": 3.61, "Voronoi_volume_A3": 15.3, "from_the_nearest_Ru_site_A": 0.06, "Bader_charge_e": 0.36}, "emptiest_Ru_site_before_it_was_emptied": {"height_A": 0.72, "neighbours_A": {"Ru": [2.52, 2.57, 2.61, 2.64, 2.65, 2.65, 2.66, 2.67, 2.7, 2.72, 2.99, 3.11]}, "next_atom_beyond_those_A": 3.41, "Voronoi_volume_A3": 13.7}, "nearest_atom_to_that_site_now_A": 2.44, "Sb_to_that_A": 2.65, "over_the_lowest_form_eV": {"r²SCAN": 0.53}}, {"form": "E", "Sb": {"height_A": 0.68, "neighbours_A": {"Ru": [2.56, 2.6, 2.64, 2.67, 2.7, 2.73, 2.76, 2.78, 2.84, 2.92, 3.04, 3.13, 3.34]}, "next_atom_beyond_those_A": 3.7, "Voronoi_volume_A3": 14.8, "from_the_nearest_Ru_site_A": 0.06, "Bader_charge_e": 0.47}, "emptiest_Ru_site_before_it_was_emptied": {"height_A": 0.72, "neighbours_A": {"Ru": [2.52, 2.57, 2.61, 2.64, 2.65, 2.65, 2.66, 2.67, 2.7, 2.72, 2.99, 3.11]}, "next_atom_beyond_those_A": 3.41, "Voronoi_volume_A3": 13.7}, "nearest_atom_to_that_site_now_A": 2.39, "Sb_to_that_A": 5.0, "over_the_lowest_form_eV": {"r²SCAN": 0.63}}], "lowest_form_over_the_lowest_state_of_Sb_here_eV": {"r²SCAN": 1.21, "PBEsol": 1.39, "RPBE": 1.15}, "main_hops": [{"hop": 1, "between_forms": ["D", "C"], "atoms_that_move_A": [["Sb", 2.66]], "Sb_at_the_top": {"height_A": 1.24, "neighbours_A": {"Ru": [2.4, 2.5, 2.52, 2.53]}, "next_atom_beyond_those_A": 2.88, "Voronoi_volume_A3": 17.8, "Bader_charge_e": 0.51}, "top_over_its_two_ends_eV": {"r²SCAN": [1.32, 1.33]}, "top_over_the_lowest_form_eV": {"r²SCAN": 1.85}}, {"hop": 2, "between_forms": ["one that isn't listed", "one that isn't listed"], "atoms_that_move_A": [["Ru", 2.46]], "Ru_at_the_top": {"height_A": 1.47, "neighbours_A": {"Ru": [2.44, 2.47, 2.57, 2.64, 2.79, 2.82, 2.95, 3.01], "Sb": [2.9]}, "next_atom_beyond_those_A": 3.25, "Voronoi_volume_A3": 16.9, "Bader_charge_e": 0.03}, "top_over_the_lowest_form_eV": {"r²SCAN": 1.89}}, {"hop": 3, "between_forms": ["E", "B"], "atoms_that_move_A": [["Ru", 2.52]], "Ru_at_the_top": {"height_A": 0.31, "neighbours_A": {"Ru": [2.37, 2.46, 2.46, 2.5]}, "next_atom_beyond_those_A": 2.77, "Voronoi_volume_A3": 16.7, "Bader_charge_e": 0.07}, "top_over_its_two_ends_eV": {"r²SCAN": [1.27, 1.75]}, "top_over_the_lowest_form_eV": {"r²SCAN": 1.9}}, {"hop": 4, "between_forms": ["one that isn't listed", "one that isn't listed"], "atoms_that_move_A": [["Ru", 2.44]], "Ru_at_the_top": {"height_A": 1.06, "neighbours_A": {"Ru": [2.39, 2.45, 2.69, 2.84, 2.87, 2.94], "Sb": [2.6]}, "next_atom_beyond_those_A": 3.12, "Voronoi_volume_A3": 17.2, "Bader_charge_e": -0.02}, "top_over_the_lowest_form_eV": {"r²SCAN": 1.91}}, {"hop": 5, "between_forms": ["one that isn't listed", "one that isn't listed"], "atoms_that_move_A": [["Ru", 2.36]], "Ru_at_the_top": {"height_A": 0.28, "neighbours_A": {"Ru": [2.39, 2.48, 2.55, 2.59, 2.76, 2.99, 3.0, 3.02]}, "next_atom_beyond_those_A": 3.24, "Voronoi_volume_A3": 17.0, "Bader_charge_e": 0.06}, "top_over_the_lowest_form_eV": {"r²SCAN": 1.92}}], "lowest_route_along_[1-100]": {"hops_in_a_repeat": 20, "repeat_A": {"[1-100]": 2.34, "[11-2-6]": 4.47}, "highest_hop": 5, "migration_barrier_eV": {"r²SCAN": 1.92, "PBEsol": 1.97, "RPBE": 1.77}}, "lowest_route_along_[11-2-6]": {"hops_in_a_repeat": 20, "repeat_A": {"[1-100]": 2.34, "[11-2-6]": 4.47}, "highest_hop": 5, "migration_barrier_eV": {"r²SCAN": 1.92, "PBEsol": 1.97, "RPBE": 1.77}}}, {"defect": "Sb as an interstitial, or on a site beside an interstitial Ru atom", "not_calculated": "The learned potential put this defect's forms, and any routes that it found, over 1 eV above another's."}], "result": {"in the perfect crystal": {"carried_in_r²SCAN_by": "Sb in place of Ru, with one Ru vacancy", "activation_energy_eV": {"r²SCAN": 4.74, "PBEsol": 5.01, "RPBE": 4.4}}, "along [1-100]": {"carried_in_r²SCAN_by": "Sb in place of Ru, with one Ru vacancy", "activation_energy_eV": {"r²SCAN": 3.13, "PBEsol": 3.36, "RPBE": 2.92}}, "along [11-2-6]": {"carried_in_r²SCAN_by": "Sb in place of Ru, with one Ru vacancy", "activation_energy_eV": {"r²SCAN": 3.13, "PBEsol": 3.36, "RPBE": 2.92}}, "segregation_energy_eV_negative_if_bound": {"r²SCAN": -0.57, "PBEsol": -0.59, "RPBE": -0.54}, "easiest_top_over_the_lowest_state_in_the_perfect_crystal_eV": {"r²SCAN": 2.56, "PBEsol": 2.77, "RPBE": 2.38}, "easiest_direction_less_the_perfect_crystal_eV": {"r²SCAN": -1.61, "PBEsol": -1.65, "RPBE": -1.48}, "agreement": "The methods agree on the sign. In r²SCAN, PBEsol and RPBE the activation energy is lower along the boundary. They span 0.17 eV, or 10% of the largest.", "with_the_segregation_energy_counted": {"about": "That difference plus the segregation energy is the change in the activation energy of the flux of Sb, while it's dilute and in equilibrium with the perfect crystal. A strongly bound one soon fills its sites, and then gains less.", "easiest_direction_less_the_perfect_crystal_eV": {"r²SCAN": -2.18, "PBEsol": -2.24, "RPBE": -2.02}, "agreement": "The methods agree on the sign. In r²SCAN, PBEsol and RPBE that flux has a lower activation energy along the boundary. They span 0.22 eV, or 10% of the largest."}, "log10_rates": {"about": "The common logarithm of (kT/h) exp(−E/kT), per second, with that activation energy as E. The prefactor is assumed, and entropies and correlation are left out, so it may be off by a few powers of ten.", "at_100_C": {"easiest direction": {"r²SCAN": -29.4, "PBEsol": -32.5, "RPBE": -26.5, "spread": 6.0}, "perfect crystal": {"r²SCAN": -51.1, "PBEsol": -54.8, "RPBE": -46.5, "spread": 8.3}}, "at_400_C": {"easiest direction": {"r²SCAN": -10.3, "PBEsol": -12.0, "RPBE": -8.7, "spread": 3.3}, "perfect crystal": {"r²SCAN": -22.3, "PBEsol": -24.4, "RPBE": -19.8, "spread": 4.6}}}}, "structures": {"of": "Sb in place of Ru, with one Ru vacancy, at the boundary, relaxed in r²SCAN", "cell_A": [[9.3673, 0.0, 0.0], [-4.6836, 8.9433, 0.0], [0.0, 0.0, 25.8807]], "boundary_at_z_A": 12.94, "symbols": "Ru Ru Ru Ru Ru Ru Ru Ru Ru Ru Ru Ru Ru Ru Ru Ru Ru Ru Ru Ru Ru Ru Ru Ru Ru Ru Ru Ru Ru Ru Ru Ru Ru Ru Ru Ru Ru Ru Ru Ru Ru Ru Ru Ru Ru Ru Ru Ru Ru Ru Ru Ru Ru Ru Ru Ru Ru Ru Ru Ru Ru Ru Ru Ru Ru Ru Ru Ru Ru Ru Ru Ru Ru Ru Ru Ru Ru Ru Ru Ru Ru Ru Ru Ru Ru Ru Ru Ru Ru Ru Ru Ru Ru Ru Ru Ru Ru Ru Ru Ru Ru Ru Ru Ru Ru Ru Ru Ru Ru Ru Ru Ru Ru Ru Ru Ru Ru Ru Ru Ru Ru Ru Ru Ru Ru Ru Ru Ru Ru Ru Ru Ru Ru Ru Ru Ru Ru Ru Ru Ru Ru Ru Ru Ru Ru Ru Ru Ru Ru Ru Ru Ru Ru Ru Ru Ru Ru Ru Sb", "lowest_form_A": [[2.34, 2.52, 0.0], [1.03, 0.38, 0.72], [0.16, 2.82, 1.34], [3.35, 0.81, 1.94], [1.33, 0.81, 23.94], [-0.16, 2.82, 24.54], [3.65, 0.38, 25.16], [0.0, 6.99, 0.0], [-1.31, 4.85, 0.72], [-2.18, 7.29, 1.34], [1.01, 5.28, 1.94], [-1.01, 5.28, 23.94], [-2.5, 7.29, 24.54], [1.31, 4.85, 25.16], [7.02, 2.52, 0.0], [5.72, 0.38, 0.72], [4.84, 2.82, 1.34], [8.03, 0.81, 1.94], [6.02, 0.81, 23.94], [4.53, 2.82, 24.54], [8.33, 0.38, 25.16], [4.68, 6.99, 0.0], [3.38, 4.85, 0.72], [2.5, 7.29, 1.34], [5.69, 5.28, 1.94], [3.68, 5.28, 23.94], [2.18, 7.29, 24.54], [5.99, 4.85, 25.16], [2.5, 3.23, 2.61], [0.97, 1.2, 3.25], [0.18, 3.65, 3.89], [3.3, 1.62, 4.54], [2.52, 4.06, 5.19], [0.96, 2.04, 5.83], [2.52, -0.01, 6.47], [3.31, 2.42, 7.1], [0.18, 0.4, 7.75], [0.96, 2.84, 8.4], [2.52, 0.8, 9.07], [-1.38, 3.24, 9.67], [0.15, 1.23, 10.32], [1.04, 3.62, 10.98], [2.52, 1.62, 11.62], [-0.03, 1.96, 12.93], [1.39, 4.08, 13.71], [2.18, 1.64, 14.3], [-0.99, 3.66, 14.93], [-0.15, 1.24, 15.55], [1.38, 3.27, 16.2], [2.16, 0.82, 16.83], [-0.96, 2.86, 17.47], [-0.18, 0.41, 18.13], [1.38, 2.44, 18.78], [2.16, 0.0, 19.41], [-0.97, 2.04, 20.05], [2.16, 4.07, 20.69], [1.38, 1.62, 21.34], [-0.19, 3.66, 21.99], [3.71, 1.2, 22.63], [2.19, 3.23, 23.27], [0.16, 7.7, 2.61], [-1.37, 5.67, 3.25], [-2.16, 8.12, 3.88], [0.96, 6.09, 4.54], [0.18, 8.53, 5.19], [-1.38, 6.5, 5.83], [0.18, 4.47, 6.5], [0.97, 6.9, 7.1], [-2.16, 4.88, 7.76], [-1.37, 7.31, 8.41], [0.18, 5.29, 9.04], [-3.74, 7.76, 9.68], [-2.22, 5.74, 10.29], [-1.33, 8.11, 11.0], [-3.67, 8.6, 12.21], [-2.49, 6.52, 13.04], [-1.02, 8.57, 13.64], [-0.14, 6.14, 14.26], [-3.36, 8.14, 14.91], [-2.52, 5.71, 15.54], [-0.98, 7.76, 16.18], [-0.18, 5.31, 16.82], [-3.31, 7.32, 17.48], [-2.53, 4.88, 18.13], [-0.97, 6.91, 18.77], [-0.18, 4.47, 19.41], [-3.31, 6.51, 20.05], [-0.18, 8.54, 20.69], [-0.97, 6.1, 21.34], [-2.53, 8.13, 21.99], [1.37, 5.67, 22.63], [-0.16, 7.7, 23.27], [7.18, 3.23, 2.61], [5.65, 1.2, 3.25], [4.87, 3.65, 3.89], [7.99, 1.62, 4.54], [7.21, 4.06, 5.19], [5.65, 2.03, 5.83], [7.2, -0.0, 6.47], [7.99, 2.44, 7.13], [4.87, 0.39, 7.75], [5.65, 2.83, 8.4], [7.2, 0.8, 9.05], [3.34, 3.26, 9.7], [4.84, 1.2, 10.32], [5.63, 3.61, 10.95], [7.12, 1.6, 11.69], [3.37, 4.09, 12.2], [4.72, 1.94, 12.9], [6.01, 4.07, 13.6], [6.9, 1.66, 14.3], [3.7, 3.66, 14.87], [4.53, 1.24, 15.54], [6.06, 3.27, 16.18], [6.84, 0.82, 16.83], [3.73, 2.86, 17.48], [4.5, 0.41, 18.13], [6.06, 2.44, 18.77], [6.84, 0.0, 19.41], [3.72, 2.04, 20.05], [6.84, 4.07, 20.69], [6.06, 1.62, 21.34], [4.5, 3.65, 21.99], [8.4, 1.2, 22.63], [6.87, 3.23, 23.27], [4.84, 7.7, 2.61], [3.31, 5.67, 3.25], [2.53, 8.12, 3.89], [5.65, 6.09, 4.54], [4.86, 8.54, 5.19], [3.31, 6.5, 5.83], [4.86, 4.47, 6.47], [5.65, 6.91, 7.11], [2.53, 4.87, 7.75], [3.3, 7.32, 8.39], [4.85, 5.3, 9.06], [0.96, 7.72, 9.71], [2.5, 5.71, 10.31], [3.33, 8.12, 10.99], [4.85, 6.11, 11.58], [1.0, 8.51, 12.17], [2.28, 6.42, 12.9], [3.64, 8.55, 13.66], [4.51, 6.11, 14.24], [1.34, 8.14, 14.88], [2.17, 5.72, 15.55], [3.71, 7.74, 16.18], [4.5, 5.29, 16.82], [1.38, 7.33, 17.47], [2.16, 4.88, 18.13], [3.72, 6.91, 18.77], [4.5, 4.47, 19.41], [1.37, 6.51, 20.05], [4.5, 8.54, 20.69], [3.72, 6.1, 21.34], [2.15, 8.13, 21.99], [6.05, 5.67, 22.63], [4.53, 7.7, 23.27], [-1.03, 4.44, 12.26]], "top_of_the_easiest_route_A": [[2.34, 2.52, 0.0], [1.03, 0.38, 0.72], [0.16, 2.82, 1.34], [3.35, 0.81, 1.94], [1.33, 0.81, 23.94], [-0.16, 2.82, 24.54], [3.65, 0.38, 25.16], [0.0, 6.99, 0.0], [-1.31, 4.85, 0.72], [-2.18, 7.29, 1.34], [1.01, 5.28, 1.94], [-1.01, 5.28, 23.94], [-2.5, 7.29, 24.54], [1.31, 4.85, 25.16], [7.02, 2.52, 0.0], [5.72, 0.38, 0.72], [4.84, 2.82, 1.34], [8.03, 0.81, 1.94], [6.02, 0.81, 23.94], [4.53, 2.82, 24.54], [8.33, 0.38, 25.16], [4.68, 6.99, 0.0], [3.38, 4.85, 0.72], [2.5, 7.29, 1.34], [5.69, 5.28, 1.94], [3.68, 5.28, 23.94], [2.18, 7.29, 24.54], [5.99, 4.85, 25.16], [2.5, 3.24, 2.61], [0.98, 1.22, 3.25], [0.2, 3.67, 3.89], [3.32, 1.65, 4.53], [2.54, 4.1, 5.19], [0.98, 2.07, 5.83], [2.54, 0.04, 6.47], [3.33, 2.5, 7.1], [0.2, 0.46, 7.76], [0.98, 2.91, 8.41], [2.52, 0.87, 8.97], [-1.32, 3.33, 9.71], [0.12, 1.27, 10.3], [0.98, 3.76, 10.97], [-1.28, 4.26, 12.32], [-0.19, 1.98, 13.04], [1.34, 3.96, 13.62], [2.22, 1.43, 14.25], [-1.01, 3.59, 14.94], [-0.2, 1.18, 15.57], [1.36, 3.18, 16.17], [2.13, 0.74, 16.81], [-0.98, 2.78, 17.49], [-0.21, 0.36, 18.14], [1.36, 2.39, 18.77], [2.14, -0.04, 19.41], [-0.98, 2.0, 20.06], [2.15, 4.03, 20.69], [1.36, 1.6, 21.34], [-0.2, 3.63, 22.0], [3.7, 1.18, 22.63], [2.18, 3.22, 23.27], [0.16, 7.71, 2.61], [-1.36, 5.69, 3.25], [-2.15, 8.15, 3.88], [0.98, 6.12, 4.54], [0.2, 8.57, 5.18], [-1.36, 6.53, 5.82], [0.2, 4.51, 6.47], [0.99, 6.95, 7.11], [-2.12, 4.92, 7.77], [-1.35, 7.37, 8.39], [0.23, 5.36, 9.05], [-3.7, 7.78, 9.72], [-2.14, 5.76, 10.3], [-1.32, 8.19, 10.9], [0.19, 6.2, 11.55], [-3.68, 8.66, 12.25], [-1.66, 7.37, 13.22], [-0.11, 5.9, 14.3], [-3.42, 8.07, 14.92], [-2.54, 5.66, 15.54], [-1.0, 7.66, 16.13], [-0.21, 5.22, 16.84], [-3.34, 7.27, 17.49], [-2.55, 4.84, 18.1], [-0.99, 6.87, 18.74], [-0.2, 4.43, 19.42], [-3.32, 6.46, 20.05], [-0.2, 8.5, 20.69], [-0.98, 6.07, 21.34], [-2.54, 8.1, 21.99], [1.36, 5.66, 22.63], [-0.16, 7.69, 23.27], [7.19, 3.24, 2.61], [5.66, 1.22, 3.25], [4.88, 3.68, 3.89], [8.0, 1.65, 4.54], [7.22, 4.09, 5.19], [5.67, 2.07, 5.84], [7.22, 0.04, 6.46], [8.01, 2.48, 7.11], [4.88, 0.46, 7.75], [5.68, 2.91, 8.4], [7.22, 0.86, 9.09], [3.37, 3.37, 9.67], [4.92, 1.27, 10.31], [5.72, 3.74, 10.97], [7.17, 1.7, 11.61], [3.57, 4.3, 12.36], [4.68, 2.0, 13.01], [5.93, 4.14, 13.56], [6.84, 1.56, 14.25], [3.66, 3.56, 14.9], [4.49, 1.18, 15.53], [6.03, 3.21, 16.18], [6.81, 0.77, 16.85], [3.7, 2.78, 17.48], [4.48, 0.35, 18.12], [6.04, 2.4, 18.77], [6.82, -0.04, 19.41], [3.7, 1.99, 20.05], [6.83, 4.03, 20.69], [6.05, 1.6, 21.34], [4.49, 3.63, 21.99], [8.39, 1.18, 22.63], [6.87, 3.22, 23.27], [4.84, 7.71, 2.61], [3.32, 5.69, 3.25], [2.54, 8.15, 3.89], [5.66, 6.12, 4.54], [4.88, 8.57, 5.19], [3.33, 6.54, 5.83], [4.89, 4.52, 6.48], [5.67, 6.96, 7.11], [2.55, 4.94, 7.75], [3.33, 7.37, 8.41], [4.91, 5.37, 9.07], [1.02, 7.79, 9.69], [2.57, 5.76, 10.38], [3.34, 8.15, 11.07], [5.1, 6.2, 11.71], [0.92, 8.59, 12.33], [2.18, 6.44, 13.05], [3.62, 8.51, 13.69], [4.42, 6.03, 14.3], [1.32, 8.07, 14.94], [2.16, 5.63, 15.55], [3.65, 7.68, 16.19], [4.48, 5.22, 16.83], [1.35, 7.27, 17.49], [2.14, 4.81, 18.13], [3.69, 6.86, 18.78], [4.48, 4.43, 19.41], [1.36, 6.47, 20.05], [4.49, 8.5, 20.7], [3.71, 6.06, 21.34], [2.15, 8.1, 22.0], [6.05, 5.66, 22.63], [4.52, 7.69, 23.27], [2.5, 1.74, 11.62]]}, "run_times": ["search for forms and paths on the learned potential PET-MAD, 16 runs (95 to 160 atoms): 2 to 2,599 s each on 8 vCPUs (AMD EPYC, Intel Xeon).", "search for forms and paths on the learned potential PET-MAD, 2 runs (159 to 161 atoms): 2,354 to 7,169 s each on 16 vCPUs (AMD EPYC, Intel Xeon).", "force constants on the learned potential PET-MAD, from which DFT's optimiser starts, 18 runs (159 to 160 atoms): 41 to 279 s each on 8 vCPUs (AMD EPYC, Intel Xeon).", "r²SCAN relaxations of forms, paths and saddles in the DFT code, 21 runs (159 to 160 atoms): 16 to 165 s each on one H100.", "r²SCAN single point, with a search for lower electronic states, in the DFT code, 14 runs (159 to 160 atoms): 57 to 71 s each on one H100.", "PBEsol stresses of the perfect crystal, for its lattice, in the DFT code (2 atoms): 13 s on 16 vCPUs (AMD EPYC).", "PBEsol single point, with a search for lower electronic states, in the DFT code, 5 runs (159 to 160 atoms): 26 to 30 s each on one H100.", "RPBE stresses of the perfect crystal, for its lattice, in the DFT code (2 atoms): 13 s on 16 vCPUs (AMD EPYC).", "RPBE single point, with a search for lower electronic states, in the DFT code, 6 runs (159 to 160 atoms): 28 to 31 s each on one H100.", "PBEsol single point, with a search for lower electronic states, in the DFT code (160 atoms): 29 s on one H200.", "r²SCAN relaxations of forms, paths and saddles in the DFT code, 8 runs (95 to 96 atoms): 162 to 848 s each on 8 vCPUs (AMD EPYC 9755).", "r²SCAN single point, with a search for lower electronic states, in the DFT code, 8 runs (95 to 96 atoms): 676 to 1,462 s each on 8 vCPUs (AMD EPYC, AMD EPYC 9755).", "PBEsol single point, with a search for lower electronic states, in the DFT code, 5 runs (95 to 96 atoms): 238 to 662 s each on 8 vCPUs (AMD EPYC, AMD EPYC 9755).", "RPBE single point, with a search for lower electronic states, in the DFT code, 5 runs (95 to 96 atoms): 251 to 647 s each on 8 vCPUs (AMD EPYC, AMD EPYC 9755)."]}